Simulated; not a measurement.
{"formula": "Sr2PtTiO6", "space_group": "P2_1/c", "property": "Bader charges", "method": {"name": "r²SCAN, with Bader's analysis of the density", "program": "our DFT code", "known_error": "In our tests on over 100 crystals, our DFT code's and VASP's mean charges of an element differed by 0.01 e in the median, and by about 0.3 e at most, in perchlorates, where our DFT code's match a calculation with all the electrons."}, "notes": ["A Bader charge is not an oxidation state: in a salt it's usually smaller, and in an alloy it also counts how the atoms share the space.", "Our own script averages the atoms' charges, and gives any maximum of the density on a bond between two like atoms of a non-metal or metalloid to those atoms.", "The values leave out spin–orbit coupling.", "The remaining notes are on the crystal's structure and ground state.", "In our tests on compounds of Rh, Ir, Pd, Pt or Au with oxygen or a halogen, the gap in r²SCAN was typically 30 to 50% narrower than HSE06's, which may itself be too wide.", "With spin–orbit coupling a gap in r²SCAN is usually too narrow, so it needn't be nearer the real one than the gap without."], "structure": {"cell": {"a": 5.576, "b": 5.534, "c": 9.616, "beta": 125.42}, "sites": [["Sr", "4e", 0.2515, 0.0105, 0.7497], ["Pt", "2a", 0, 0, 0], ["Ti", "2d", 0.5, 0, 0.5], ["O", "4e", 0.2074, 0.0019, 0.2536], ["O", "4e", 0.2614, 0.7305, 0.024], ["O", "4e", 0.2941, 0.2365, 0.0241]], "relaxed_in": "r²SCAN", "starting_structure": "a guess, made by putting other elements into another crystal's structure, and relaxing or resizing it with learned potentials"}, "values": {"mean_charges_e": {"Sr": 1.63, "Pt": 1.66, "Ti": 2.31, "O": -1.21}, "mean_basin_volumes_Å3": {"Sr": 15.4, "Pt": 11.8, "Ti": 6.8, "O": 11.9}}, "ground_state": {"method": "r²SCAN", "program": "our DFT code", "energy_above_hull_meV_per_atom": 0, "magnetic_order": "none"}, "run_times": {"this_property": ["Our DFT code, r²SCAN single point with Bader charges (20 atoms, 150 k-points): 10 s on 16 vCPUs (AMD EPYC)."]}}